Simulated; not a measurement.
{"subject": "The ideal tensile strength of the Σ9 (221)[1-10] symmetric tilt boundary of NiAl (CsCl type), with Zr in place of Ni", "series": ["Tensile strength of the Σ9 (221)[1-10] symmetric tilt boundary of NiAl (CsCl type) with guests, at 4.1 atoms per nm²", "Tensile strength of grain boundaries of NiAl (CsCl type) with Zr in place of Ni"], "method": "Plane-wave PAW DFT in VASP 6.6.1 (our patched build, which its runs name), at 0 K, without vibrations or spin–orbit coupling. A periodic bicrystal is stretched along its boundaries' normal, with its width held at the bulk's and no shear strain, and its atoms are relaxed at each step. The strength is the highest normal stress on that path. r²SCAN, PBEsol and RPBE each have a path of their own, on their own lattice and with their own random shaking. The cell is too small for a crack or a dislocation to start locally, so this is an ideal strength, far above a real one. The cell has 56 sites, is 4.0 Å across at its narrowest, and has two equivalent boundaries about 14 Å apart. Their starting form was proposed by a search on potentials, relaxed by DFT in our DFT code, and scaled to VASP's lattice. Strains count from that clean cell's height. Each boundary has one Zr atom for every 0.25 nm², started at the site that was lowest for it in a wider cell, though another may be lower at this coverage. Whether so much would gather there isn't tested. A large guest's path starts compressed, and that of a small one on a site may start stretched. The clean boundary is pulled in the same cell, which may be wider than its smallest repeat, and so weaker. The steps are of 3% strain, until the stress has fallen by a fifth, or for three steps after its highest. A bicrystal goes on past such a fall while it has slid more than it has opened, and for up to six steps after its highest while its stress is rising again. Two more, of 1.5% and 0.75%, then start from the highest point so far, and from any earlier peak that it fell a fifth from. Each step's start is shaken by 0.02 Å, and relaxed without symmetry, by an optimiser of ours, to 0.008 eV/Å, or until its stress is 30% under the highest. So a stress that is marked as not fully relaxed shows only where we stopped, and might have fallen to nothing. No test for saddles follows, and the highest point usually lies slightly past an instability. The datasets are Al, Ni and Zr_sv, the cutoff is 450 eV, and the Gaussian smearing is 0.15 eV. The bicrystal's mesh is 7×5×1. Stresses are corrected for the basis's own (Pulay) stress, which was found from the bulk's energies, and is +0.1 GPa in r²SCAN. The k-points that are listed for the lattice's runs are counted before the crystal's symmetry reduced them. The paths have no spin. r²SCAN's highest point is also solved from a start with parallel moments on its transition metals, though a rough first run in PBEsol can remove weak ones.", "known_errors": "In our tests, other shaking and a finer k-mesh changed 15 strengths of six boundaries by a median 2%, but one by over 10% (Cu with Bi), and moved Cu's stresses before the peak by up to 9% of its strength, and Al's by about 5%. Merely rerunning an Ir boundary that rearranges changed its strength by up to 12%. Doubling the cell's narrow side lowered the strength of Mo's Σ5 (310) by 11%, and made the Σ3 (111) of Mo and W give way sooner too, but didn't change that of NiAl's Σ5 (310). A second code, our DFT code, with the unstretched cell's height and shear relaxed, gave seven r²SCAN strengths from 5% lower to 0.5% higher. ", "lab_check": "Guests' effects on this strength in compounds have no lab check.", "doubts": ["Some of these results are doubtful; see the notes after them."], "the_clean_boundary": {"strain_percent_and_stress_GPa": {"r²SCAN": [[0.0, 0.0], [3.0, 6.9], [6.0, 12.3], [9.0, 16.6], [12.0, 19.6], [15.0, 21.3], [18.0, 22.2], [19.5, 22.4], [20.25, 22.6], [21.0, 15.5, "not fully relaxed"]], "PBEsol": [[0.0, -0.1], [3.0, 6.6], [6.0, 12.0], [9.0, 16.1], [12.0, 18.9], [15.0, 20.4], [18.0, 21.4], [21.0, 22.1], [22.5, 22.3], [23.25, 15.2, "not fully relaxed"], [24.0, 14.8, "not fully relaxed"]], "RPBE": [[0.0, -0.2], [3.0, 5.5], [6.0, 10.1], [9.0, 13.6], [12.0, 16.0], [15.0, 17.3], [18.0, 18.1], [21.0, 18.5], [21.75, 12.8, "not fully relaxed"], [22.5, 12.8, "not fully relaxed"], [24.0, 12.1, "not fully relaxed"]]}, "strength_GPa": {"r²SCAN": 22.6, "PBEsol": 22.3, "RPBE": 18.5}, "r²SCAN_at_the_highest_stress": {"mean_sideways_stress_GPa": 14.4, "shear_stress_on_the_plane_GPa": 0.0}, "r²SCAN_structures": {"most_stretched_bond": {"atoms": "Al–Ni", "length_A": {"at_0_percent": 2.55, "at_the_highest_stress": 3.64}, "its_nearer_atom_from_a_boundary_A": 1.6}, "roomiest_hole": {"at_0_percent": {"radius_to_the_nearest_nucleus_A": 2.1, "that_atom's_first_distance_from_a_boundary_A": 2}, "at_the_highest_stress": {"radius_to_the_nearest_nucleus_A": 2.3, "that_atom's_first_distance_from_a_boundary_A": 3}, "at_21_percent_not_fully_relaxed": {"radius_to_the_nearest_nucleus_A": 2.8, "that_atom's_first_distance_from_a_boundary_A": 0}}, "largest_sideways_slip_between_neighbours_A": {"at_the_highest_stress": 0.5, "at_21_percent_not_fully_relaxed": 1.4}}}, "the_boundary_with_Zr": {"strain_percent_and_stress_GPa": {"r²SCAN": [[0.0, -9.9], [3.0, -1.5], [6.0, 5.4], [9.0, 10.4], [12.0, 13.9], [15.0, 15.9], [15.75, 11.5], [16.5, 11.8], [18.0, 11.5]], "PBEsol": [[0.0, -8.8], [3.0, -0.7], [6.0, 5.8], [9.0, 10.4], [12.0, 13.2], [15.0, 16.1], [18.0, 18.2], [19.5, 18.8], [20.25, 15.4], [21.0, 15.8], [24.0, 17.2], [27.0, 18.0], [30.0, 11.9, "not fully relaxed"]], "RPBE": [[0.0, -7.7], [3.0, -0.6], [6.0, 5.0], [9.0, 9.0], [12.0, 11.4], [15.0, 13.9], [18.0, 15.8], [19.5, 16.4], [20.25, 16.7], [21.0, 11.2], [24.0, 11.7], [27.0, 10.7, "not fully relaxed"]]}, "last_stress_before_it_first_gave_way_GPa": {"PBEsol": 10.4, "RPBE": 9.0}, "strength_GPa": {"r²SCAN": 15.9, "PBEsol": 18.8, "RPBE": 16.7}, "r²SCAN_at_the_highest_stress": {"mean_sideways_stress_GPa": 7.7, "shear_stress_on_the_plane_GPa": 0.0}, "r²SCAN_structures": {"most_stretched_bond": {"atoms": "Al–Ni", "length_A": {"at_0_percent": 2.61, "at_the_highest_stress": 3.88}, "its_nearer_atom_from_a_boundary_A": 0.2}, "roomiest_hole": {"at_0_percent": {"radius_to_the_nearest_nucleus_A": 2.0, "that_atom's_first_distance_from_a_boundary_A": 2}, "at_the_highest_stress": {"radius_to_the_nearest_nucleus_A": 2.2, "that_atom's_first_distance_from_a_boundary_A": 0}, "at_18_percent": {"radius_to_the_nearest_nucleus_A": 2.6, "that_atom's_first_distance_from_a_boundary_A": 2}}, "largest_sideways_slip_between_neighbours_A": {"at_the_highest_stress": 0.5, "at_18_percent": 0.5}}}, "result": {"strength_GPa": {"r²SCAN": 15.9, "PBEsol": 18.8, "RPBE": 16.7}, "change_from_the_clean_boundary_percent": {"r²SCAN": -29.4, "PBEsol": -15.9, "RPBE": -10.1}, "agreement": "The methods span 15% of the highest strength. In r²SCAN, PBEsol and RPBE it's weaker than the clean boundary. In PBEsol and RPBE a boundary rearranged before its highest stress, so that comparison is less sure."}, "structure": {"about": "The bicrystal at its highest stress, relaxed in r²SCAN, in Cartesian Å. Its boundaries began near 0.5 and 0.0 of its height.", "cell": [[4.048, 0.0, 0.0], [2.024, 6.071, 0.0], [0.0, 0.0, 31.869]], "atoms": ["Al 4.05 4.35 -0.24", "Ni 4.05 2.44 1.33", "Al 2.02 4.79 2.81", "Ni 4.05 3.72 3.60", "Al 2.02 2.40 4.19", "Ni 4.05 1.05 3.74", "Al 2.02 -0.22 4.90", "Ni 2.02 4.46 5.51", "Al 4.05 3.11 6.04", "Ni 2.02 1.79 6.69", "Al 4.05 0.43 7.02", "Ni 4.05 5.20 7.46", "Al 2.02 3.86 8.07", "Ni 4.05 2.48 8.54", "Al 2.02 1.12 9.11", "Ni 4.05 -0.22 9.65", "Al 4.05 4.49 10.03", "Ni 2.02 3.19 10.60", "Al 4.05 1.80 11.11", "Ni 2.02 0.36 11.53", "Al 2.02 5.35 12.55", "Ni 4.05 3.87 12.48", "Al 2.02 2.43 12.97", "Ni 4.05 1.57 13.97", "Ni 2.02 -0.14 14.14", "Al 4.05 3.69 15.16", "Al 2.02 5.72 15.55", "Al 2.02 1.73 15.70", "Ni 2.03 3.64 17.26", "Al 4.05 1.29 18.74", "Ni 2.03 2.36 19.53", "Al 4.05 3.68 20.12", "Ni 2.03 5.03 19.68", "Al 4.05 6.30 20.84", "Ni 4.05 1.62 21.44", "Al 2.03 2.97 21.98", "Ni 4.05 4.29 22.63", "Al 2.03 5.64 22.96", "Ni 2.03 0.88 23.39", "Al 4.05 2.22 24.00", "Ni 2.03 3.60 24.47", "Al 4.05 4.96 25.05", "Ni 2.03 6.29 25.59", "Al 2.03 1.59 25.96", "Ni 4.05 2.89 26.53", "Al 2.03 4.28 27.04", "Ni 4.05 5.72 27.46", "Al 4.05 0.72 28.48", "Ni 2.03 2.21 28.41", "Al 4.05 3.65 28.91", "Ni 2.03 4.51 29.90", "Ni 4.05 6.22 30.07", "Al 2.03 2.39 31.09", "Al 4.05 0.36 31.48", "Zr 4.05 5.43 17.73", "Zr 2.03 0.65 1.80"]}, "notes_on_the_results": {"doubts": ["Of its clean, unstrained form in our DFT code: few or none of the search's random starts led straight to this form, so a lower one may well exist.", "In PBEsol and RPBE, the boundary with Zr gave way in part before its highest stress, so that is a rearranged structure's, and may depend much on the steps and the shaking."]}, "run_times": ["r²SCAN stresses of the perfect crystal, for its lattice, in VASP (2 atoms): 147 s on 16 vCPUs (AMD EPYC).", "PBEsol stresses of the perfect crystal, for its lattice, in VASP (2 atoms): 54 s on 16 vCPUs (AMD EPYC).", "RPBE stresses of the perfect crystal, for its lattice, in VASP (2 atoms): 96 s on 16 vCPUs (AMD EPYC).", "r²SCAN relaxation in VASP, 19 runs (56 atoms): 1,411 to 10,776 s each on 32 vCPUs (AMD EPYC, Intel Xeon).", "r²SCAN single point from other starting moments in VASP, 2 runs (56 atoms): 1,490 to 2,168 s each on 32 vCPUs (AMD EPYC).", "PBEsol relaxation in VASP, 24 runs (56 atoms): 686 to 6,166 s each on 32 vCPUs (AMD EPYC, Intel Xeon).", "RPBE relaxation in VASP, 23 runs (56 atoms): 704 to 5,193 s each on 32 vCPUs (AMD EPYC, Intel Xeon)."]}